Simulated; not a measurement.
{"formula": "Ra3PaO6", "space_group": "R-3", "property": "magnetic ground state among collinear orders", "method": {"name": "r²SCAN", "program": "dft", "known_error": "On oxides and halides that come out as metals without a U in our tests, it told rightly whether a magnet has a net moment or is an antiferromagnet in 25 of 44, and gave moments to 32 of 38 that have no magnetic order."}, "notes": ["The moments are spins alone, and a site's is that within a sphere whose radius is about 0.4 of its atom's shortest bond.", "A label such as Pa1 counts that element's sites, in the structure's order.", "The values with spin–orbit coupling rest on a further run, with no atom moved and the spins started along c. All the others leave it out.", "Nearly all the compounds of Ra from which the hull is built are copies of like elements' compounds, so a missing competing phase is likelier than usual.", "Few compounds of Pa have been made, so a missing competing phase is likelier than usual.", "The ground state's two gaps alone don't show whether spin–orbit coupling has inverted the bands.", "Without a U, r²SCAN can turn an insulating oxide or halide with moments into a metal.", "r²SCAN can give a metal moments that are too large, or that the real one lacks, and can choose the wrong order."], "caution": "Some of these results are doubtful; see the notes after them.", "structure": {"cell": {"a": 10.866, "c": 12.927}, "sites": [["Ra", "18f", 0.0334, 0.2666, 0.2153], ["Pa", "3a", 0, 0, 0], ["Pa", "3b", 0, 0, 0.5], ["O", "18f", 0.0227, 0.1649, 0.8952], ["O", "18f", 0.0256, 0.1822, 0.4134]], "relaxed_in": "r²SCAN", "starting_structure": "a guess, made by putting other elements into another crystal's structure, with its cell estimated from like compounds, by learned potentials and a fit to DFT's volumes"}, "values": {"magnetic_order": "ferromagnetic", "kind_of_order_is_decided_in_this_method": false, "net_moment_μB_per_formula_unit": 1.0, "magnetisation_T": 0.053, "site_moments_μB": {"Pa1": 0.06, "Pa2": 0.07, "O1": 0.14, "O2": 0.14}, "spin_polarisation_at_fermi_level_percent": -100, "whole_band_gap_of_the_insulating_spin_eV": 3.87, "with_spin_orbit": {"net_spin_moment_μB_per_formula_unit": 0.82}, "without_it_on_the_same_k_points": {"net_spin_moment_μB_per_formula_unit": 1.0}, "list_of_orders": [{"order": "parallel spins", "energy_meV_per_magnetic_atom": 0}, {"order": "no moments", "energy_meV_per_magnetic_atom": 12.9}]}, "ground_state": {"method": "r²SCAN", "program": "dft", "energy_above_hull_meV_per_atom": 44}, "notes_on_the_results": {"notes": ["By their coarse meshes of k-points, the list's energies can be several meV off.", "The polarisation is averaged over about 0.1 eV, and is negative since it favours the minority spin.", "The magnetic order is undecided, since a rougher run with opposed spins, which are slight within the atomic spheres, ended near or below parallel spins and wasn't followed up. The values are for the lowest of the other states.", "No state is clearly lower than this one, of those found from five collinear starts. The list's distances and energies, per O, are from rougher runs with fewer k-points, on the structure relaxed from parallel spins. With the two compared states relaxed and with the full k-points, the best other state lies 12.1 meV per O higher. One rougher run, whose opposed spins are slight within the atomic spheres, ended 1.6 meV per O above parallel spins, and isn't counted among the other states. So parallel spins may lead by less or not at all.", "It is a half-metal, with its gap in the majority spin."]}}